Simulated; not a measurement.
{"material": "R3m BaTiO₃(11-20) on P6₃/mmc CaIn₂P₂(10-10)", "family": "junctions of semiconductors and insulators", "design": {"substrate": "CaIn2P2", "film": "BaTiO3 R3m", "fit": 1}, "method": "One abrupt interface between two stoichiometric slabs in vacuum, at 0 K, with the film strained to the substrate. Indices are on the axes of each space group's standard setting. Each crystal was relaxed beforehand in r²SCAN+rVV10 in VASP. The learned potential PET-MAD ranked its faces and endings, and with D3 chose the arrangement, and but for magnetic metals and some other magnets set the film's thinning and inner displacements and each slab's far face, which DFT holds as they are. r²SCAN+rVV10 in our DFT code (PAW, 480 eV, dipole correction) relaxed up to 6 Å on each side of the interface, and the same atoms of each slab alone, for up to three pairs of endings. The values are those of the pair with the highest work of separation less the cost of its two cuts, which is the potential's less what the bare slabs gain in DFT. Band edges are those of the unstrained bulk crystals in HSE06, plus any spin–orbit shift from r²SCAN in VASP, lined up by the atoms' potentials in each slab's middle, and followed to the interface along any field there.", "check_against_measurements": {"summary": "The valence offsets were compared with published measurements on 103 pairs, whatever face was measured, and the conduction offsets on 40, many of them derived from measured gaps. They were 0.91 and 0.93 eV off (root mean square). Half of the valence offsets were within 0.38 eV, but 19 missed by over 1 eV, and the worst by 3.9 eV. Sorted afterwards, those with a face that is said to be made neutral by a partly filled plane, or with a warning of a field, did no better than predicting no change, and those with a gap of over 6 eV were about 1.2 eV off. The work and the dipole are unchecked. About a fifth of the library was added after this comparison: most of its magnets, ordered alloys and semimetals, every crystal of over 24 atoms, and those with Pr, Nd or a noble gas.", "properties": {"valence offset": {"bar": "missed, with a mean error in a change of 0.92 eV, against a bar of 0.35 and 1.76 for predicting no change", "least_change_taken_as_resolved": "0.95 eV"}, "conduction offset": {"bar": "missed, with a mean error in a change of 0.70 eV, against a bar of 0.35 and 1.42 for predicting no change", "least_change_taken_as_resolved": "0.95 eV"}}}, "warnings": ["Nothing tests how far the two crystals would react in time, or whether this interface could be grown. Other faces, endings or oxygen contents can give very different values."], "caution": "Some of these results are doubtful; see the notes after them.", "substrate": {"formula": "CaIn2P2", "space_group": "P6_3/mmc", "lattice_lengths_A": [4.036, 4.036, 17.422], "face": "(10-10)", "cells_in_the_ending": 1, "outer_planes_before_relaxing": "In₂, P₂ at 1.2 Å, Ca₂ at 2.3 Å", "on_the_relaxed_bare_face": "each element's outermost atom lies at a depth of 0.0 Å for In, 0.5 Å for P and 1.9 Å for Ca", "hse06_gap_eV": 1.14, "r2scan_rvv10_gap_without_spin_orbit_coupling_eV": 0.86, "spin_orbit_coupling_included": true, "bare_ionisation_energy_eV": 3.31, "bare_electron_affinity_eV": 2.17}, "film": {"formula": "BaTiO3", "space_group": "R3m", "lattice_lengths_A": [5.654, 5.654, 6.944], "face": "(11-20)", "cells_in_the_ending": 1, "outer_planes_before_relaxing": "O, BaTiO at 1.4 Å, O₂ at 2.8 Å (the cut goes through a plane of O₂, and leaves it partly filled, with O)", "on_the_relaxed_bare_face": "each element's outermost atom lies at a depth of 0.0 Å for O, 1.0 Å for Ba and 1.2 Å for Ti", "note": "The lattice lengths are the unstrained crystal's, and the bare levels the strained film's.", "hse06_gap_eV": 3.67, "r2scan_rvv10_gap_without_spin_orbit_coupling_eV": 2.6, "spin_orbit_coupling_included": true, "bare_ionisation_energy_eV": 6.94, "bare_electron_affinity_eV": 3.27}, "fit": "3 cells of BaTiO₃(11-20) on 1 of CaIn₂P₂(10-10), with [1-10-1] along [1-210], in 70.3 Å² and 175 atoms; the film is strained by +2.5% and +0.8% in the plane and +0.1% along its normal", "values": {"valence_offset_eV": -3.92, "conduction_offset_eV": -1.4, "work_of_separation_J_per_m2": 0.51, "shortest_distance_across_A": 2.2, "interface_dipole_eV": -0.3, "alignment": "a broken gap (type III), with the lower conduction edge in BaTiO₃ and the higher valence edge in CaIn₂P₂"}, "standard_errors": {"valence_offset_eV": 0.2, "conduction_offset_eV": 0.2, "interface_dipole_eV": 0.2}, "definitions": {"valence_offset_eV": "The film's valence edge less the substrate's.", "conduction_offset_eV": "The film's conduction edge less the substrate's.", "work_of_separation_J_per_m2": "The energy to part the interface into two relaxed slabs, with the film still strained.", "shortest_distance_across_A": "The shortest distance between an atom of the substrate and one of the film.", "interface_dipole_eV": "How far joining raises the film's levels against the substrate's, from where a common vacuum level puts them.", "standard_errors": "Rough allowances for tied endings, a field in a slab, charge in r²SCAN's bands or a semimetal's gap on the k-mesh. They aren't statistical, and leave out the method's own error."}, "search": ["the learned potential PET-MAD, with D3's dispersion, relaxed 32 placings, and has a work of separation of 0.60 J/m² for this one", "CaIn₂P₂ ends, before relaxing and in one cell of its face, in In₂, P₂ at 1.2 Å, Ca₂ at 2.3 Å", "BaTiO₃ ends, before relaxing and in one cell of its face, in O, BaTiO at 1.4 Å, O₂ at 2.8 Å (the cut goes through a plane of O₂, and leaves it partly filled, with O)"], "other_endings": [], "bonding": "shortest distance across 2.20 Å (O–In, the film's atom first); contacts within 1.17 times their covalent radii and 0.7 Å of both atoms' shortest: O–In 2.8 per nm² at 2.20–2.24 Å", "structure": {"cell_A": [[4.036, 0.0, 0.0], [0.0, 17.422, 0.0], [0.0, 0.0, 60.48]], "symbols": "In In P P Ca Ca In In P P In In P P Ca Ca In In P P In In P P Ca Ca In In P P In In P P Ca Ca In In P P In In P P Ca Ca In In P P In In P P Ca Ca In In P P In In P P Ca Ca P P In In O Ba Ti O O O Ba Ti O O O Ba Ti O O O Ba Ti O O O Ba Ti O O O Ba Ti O O O Ba Ti O O O Ba Ti O O O Ba Ti O O O Ba Ti O O O Ba Ti O O O Ba Ti O O O Ba Ti O O O Ba Ti O O O Ba Ti O O O Ba Ti O O O Ba Ti O O O Ba Ti O O O Ba Ti O O O Ba Ti O O O Ba Ti O O", "substrate_atoms": 70, "positions_from_the_learned_potential_A": [[4.04, 14.46, 7.15], [4.03, 11.68, 7.16], [2.02, 10.34, 7.85], [2.02, 15.81, 7.84], [4.03, 0.17, 9.18], [4.03, 8.54, 9.18], [2.02, 14.47, 10.22], [2.02, 11.67, 10.23], [2.02, 6.94, 10.21], [2.01, 1.78, 10.21], [4.03, 2.98, 11.3], [4.03, 5.74, 11.3], [4.03, 10.52, 11.38], [4.03, 15.62, 11.38], [2.02, 0.08, 12.54], [2.02, 8.63, 12.54], [4.04, 14.46, 13.72], [4.04, 11.68, 13.72], [4.04, 6.92, 13.72], [4.04, 1.79, 13.72], [2.02, 2.97, 14.88], [2.02, 5.75, 14.88], [2.02, 10.5, 14.88], [2.02, 15.63, 14.88], [4.04, 0.0, 16.05], [4.04, 8.71, 16.05], [2.02, 14.46, 17.21], [2.02, 11.68, 17.21], [2.02, 6.92, 17.21], [2.02, 1.79, 17.21], [0.0, 2.97, 18.38], [0.0, 5.75, 18.38], [0.0, 10.5, 18.38], [0.0, 15.63, 18.38], [2.02, 0.0, 19.54], [2.02, 8.71, 19.54], [4.04, 14.46, 20.71], [4.04, 11.68, 20.71], [4.04, 6.92, 20.71], [4.04, 1.79, 20.71], [2.02, 2.97, 21.87], [2.02, 5.75, 21.87], [2.02, 10.5, 21.87], [2.02, 15.63, 21.87], [4.04, 0.0, 23.04], [4.04, 8.71, 23.04], [2.02, 14.46, 24.2], [2.02, 11.68, 24.2], [2.02, 6.92, 24.2], [2.02, 1.79, 24.2], [0.0, 2.97, 25.37], [0.0, 5.75, 25.37], [0.0, 10.5, 25.37], [0.0, 15.63, 25.37], [2.01, 17.35, 26.56], [2.02, 8.77, 26.56], [4.03, 14.47, 27.83], [0.0, 11.68, 27.83], [0.0, 6.91, 27.67], [4.03, 1.79, 27.67], [2.01, 2.96, 28.84], [2.02, 5.72, 28.82], [2.02, 10.46, 28.9], [2.01, 15.67, 28.91], [4.03, 17.35, 29.93], [0.0, 8.8, 29.93], [2.03, 6.93, 31.12], [2.01, 1.77, 31.16], [4.02, 2.9, 32.25], [0.01, 5.83, 32.19], [0.04, 1.19, 53.33], [2.08, 17.2, 52.28], [0.09, 2.43, 52.13], [2.03, 2.83, 52.2], [0.04, 1.33, 50.69], [0.03, 4.32, 50.84], [2.09, 2.69, 49.34], [0.14, 5.48, 49.4], [2.01, 17.26, 49.4], [0.03, 4.25, 47.99], [0.03, 1.35, 47.94], [2.09, 17.17, 46.55], [0.12, 2.56, 46.55], [2.02, 2.75, 46.55], [0.03, 1.35, 45.16], [0.03, 4.25, 45.11], [2.09, 2.65, 43.72], [0.12, 5.46, 43.72], [2.02, 17.27, 43.72], [0.03, 4.25, 42.33], [0.03, 1.35, 42.28], [2.09, 17.17, 40.89], [0.12, 2.56, 40.89], [2.02, 2.75, 40.89], [0.04, 1.33, 39.5], [0.04, 4.24, 39.4], [2.1, 2.69, 38.16], [0.14, 5.54, 38.11], [2.01, 17.3, 37.99], [0.0, 4.37, 36.59], [0.03, 1.38, 36.71], [2.09, 17.37, 35.15], [0.14, 2.67, 35.47], [2.0, 2.93, 35.39], [4.02, 1.62, 34.01], [0.04, 12.8, 53.33], [2.08, 11.39, 52.28], [0.09, 14.04, 52.13], [2.03, 14.45, 52.2], [0.04, 12.94, 50.69], [0.03, 15.93, 50.84], [2.09, 14.3, 49.34], [0.14, 17.1, 49.4], [2.01, 11.46, 49.4], [0.03, 15.86, 47.99], [0.03, 12.96, 47.94], [2.09, 11.36, 46.55], [0.12, 14.17, 46.55], [2.02, 14.36, 46.55], [0.03, 12.96, 45.16], [0.03, 15.87, 45.11], [2.09, 14.27, 43.72], [0.12, 17.08, 43.72], [2.02, 11.46, 43.72], [0.03, 15.86, 42.33], [0.03, 12.96, 42.28], [2.09, 11.36, 40.89], [0.12, 14.17, 40.89], [2.02, 14.36, 40.89], [0.03, 12.92, 39.5], [0.04, 15.84, 39.35], [2.09, 14.31, 38.09], [0.13, 17.11, 38.01], [1.99, 11.46, 37.98], [0.02, 16.03, 36.5], [0.03, 12.98, 36.72], [2.08, 11.5, 35.1], [0.1, 14.13, 35.3], [2.02, 14.53, 35.23], [0.04, 12.9, 34.07], [0.04, 6.99, 53.33], [2.08, 5.58, 52.28], [0.09, 8.24, 52.13], [2.03, 8.64, 52.2], [0.04, 7.14, 50.69], [0.03, 10.12, 50.84], [2.09, 8.5, 49.34], [0.14, 11.29, 49.4], [2.01, 5.65, 49.4], [0.03, 10.06, 47.99], [0.03, 7.15, 47.94], [2.09, 5.56, 46.55], [0.12, 8.37, 46.55], [2.02, 8.56, 46.55], [0.03, 7.15, 45.16], [0.03, 10.06, 45.11], [2.09, 8.46, 43.72], [0.12, 11.27, 43.72], [2.02, 5.65, 43.72], [0.03, 10.06, 42.33], [0.03, 7.15, 42.28], [2.09, 5.56, 40.89], [0.12, 8.37, 40.89], [2.02, 8.56, 40.89], [0.03, 7.11, 39.5], [0.03, 10.03, 39.35], [2.1, 8.55, 38.1], [0.14, 11.32, 38.0], [2.0, 5.69, 38.04], [0.01, 10.12, 36.51], [0.04, 7.19, 36.71], [2.08, 5.66, 35.25], [0.14, 8.34, 35.34], [1.98, 8.67, 35.22], [0.01, 7.07, 34.04]], "relaxed_positions_A": [[4.04, 14.46, 7.15], [4.03, 11.68, 7.16], [2.02, 10.34, 7.85], [2.02, 15.81, 7.84], [4.03, 0.17, 9.18], [4.03, 8.54, 9.18], [2.02, 14.47, 10.22], [2.02, 11.67, 10.23], [2.02, 6.94, 10.21], [2.01, 1.78, 10.21], [4.03, 2.98, 11.3], [4.03, 5.74, 11.3], [4.03, 10.52, 11.38], [4.03, 15.62, 11.38], [2.02, 0.08, 12.54], [2.02, 8.63, 12.54], [4.04, 14.46, 13.72], [4.04, 11.68, 13.72], [4.04, 6.92, 13.72], [4.04, 1.79, 13.72], [2.02, 2.97, 14.88], [2.02, 5.75, 14.88], [2.02, 10.5, 14.88], [2.02, 15.63, 14.88], [4.04, 0.0, 16.05], [4.04, 8.71, 16.05], [2.02, 14.46, 17.21], [2.02, 11.68, 17.21], [2.02, 6.92, 17.21], [2.02, 1.79, 17.21], [0.0, 2.97, 18.38], [0.0, 5.75, 18.38], [0.0, 10.5, 18.38], [0.0, 15.63, 18.38], [2.02, 0.0, 19.54], [2.02, 8.71, 19.54], [4.04, 14.46, 20.71], [4.04, 11.68, 20.71], [4.04, 6.92, 20.71], [4.04, 1.79, 20.71], [2.02, 2.97, 21.87], [2.02, 5.75, 21.87], [2.02, 10.5, 21.87], [2.02, 15.63, 21.87], [4.04, 0.0, 23.04], [4.04, 8.71, 23.04], [2.02, 14.46, 24.2], [2.02, 11.68, 24.2], [2.02, 6.92, 24.2], [2.02, 1.79, 24.2], [0.0, 2.97, 25.37], [0.0, 5.75, 25.37], [0.0, 10.5, 25.37], [0.0, 15.63, 25.37], [2.02, 17.35, 26.55], [2.02, 8.78, 26.55], [4.03, 14.48, 27.81], [0.0, 11.66, 27.81], [0.0, 6.9, 27.69], [4.03, 1.8, 27.68], [2.02, 2.95, 28.84], [2.02, 5.73, 28.83], [2.02, 10.47, 28.92], [2.02, 15.66, 28.92], [4.03, 17.35, 29.89], [0.0, 8.78, 29.89], [2.03, 6.96, 31.16], [2.01, 1.74, 31.18], [4.03, 2.86, 32.25], [0.01, 5.83, 32.19], [0.04, 1.21, 53.32], [2.08, 17.22, 52.26], [0.09, 2.45, 52.11], [2.03, 2.86, 52.18], [0.03, 1.36, 50.68], [0.02, 4.34, 50.83], [2.09, 2.72, 49.33], [0.14, 5.51, 49.39], [2.01, 17.29, 49.38], [0.03, 4.27, 47.98], [0.03, 1.37, 47.93], [2.09, 17.2, 46.53], [0.12, 2.58, 46.53], [2.01, 2.77, 46.54], [0.03, 1.37, 45.15], [0.03, 4.28, 45.1], [2.09, 2.68, 43.7], [0.12, 5.49, 43.7], [2.01, 17.29, 43.71], [0.03, 4.27, 42.32], [0.03, 1.37, 42.27], [2.09, 17.2, 40.87], [0.12, 2.58, 40.87], [2.01, 2.77, 40.88], [0.03, 1.34, 39.5], [0.04, 4.24, 39.41], [2.09, 2.72, 38.14], [0.12, 5.56, 38.1], [2.01, 17.31, 38.01], [0.01, 4.37, 36.58], [0.03, 1.39, 36.73], [2.09, 17.37, 35.12], [0.13, 2.66, 35.46], [2.0, 2.9, 35.39], [4.03, 1.56, 34.03], [0.04, 12.83, 53.32], [2.08, 11.42, 52.26], [0.09, 14.07, 52.11], [2.03, 14.47, 52.18], [0.03, 12.97, 50.68], [0.02, 15.96, 50.83], [2.09, 14.33, 49.33], [0.14, 17.12, 49.39], [2.01, 11.48, 49.38], [0.03, 15.89, 47.98], [0.03, 12.99, 47.93], [2.09, 11.39, 46.53], [0.12, 14.2, 46.53], [2.01, 14.39, 46.54], [0.03, 12.99, 45.15], [0.03, 15.89, 45.1], [2.09, 14.29, 43.7], [0.12, 17.1, 43.7], [2.01, 11.48, 43.71], [0.03, 15.89, 42.32], [0.03, 12.99, 42.27], [2.09, 11.39, 40.87], [0.12, 14.2, 40.87], [2.01, 14.39, 40.88], [0.03, 12.94, 39.5], [0.03, 15.85, 39.37], [2.09, 14.34, 38.07], [0.13, 17.13, 38.01], [2.0, 11.47, 37.98], [0.03, 16.04, 36.51], [0.03, 13.0, 36.74], [2.07, 11.49, 35.07], [0.07, 14.14, 35.31], [2.03, 14.51, 35.27], [0.04, 12.91, 34.1], [0.04, 7.02, 53.32], [2.08, 5.61, 52.26], [0.09, 8.26, 52.11], [2.03, 8.66, 52.18], [0.03, 7.16, 50.68], [0.02, 10.15, 50.83], [2.09, 8.52, 49.33], [0.14, 11.31, 49.39], [2.01, 5.67, 49.38], [0.03, 10.08, 47.98], [0.03, 7.18, 47.93], [2.09, 5.58, 46.53], [0.12, 8.39, 46.53], [2.01, 8.58, 46.54], [0.03, 7.18, 45.15], [0.03, 10.08, 45.1], [2.09, 8.49, 43.7], [0.12, 11.3, 43.7], [2.01, 5.68, 43.71], [0.03, 10.08, 42.32], [0.03, 7.18, 42.27], [2.09, 5.58, 40.87], [0.12, 8.39, 40.87], [2.01, 8.58, 40.88], [0.04, 7.11, 39.49], [0.03, 10.04, 39.36], [2.09, 8.55, 38.08], [0.13, 11.33, 37.99], [2.02, 5.69, 38.04], [0.01, 10.15, 36.5], [0.04, 7.2, 36.73], [2.07, 5.65, 35.24], [0.11, 8.33, 35.33], [1.99, 8.66, 35.24], [0.01, 7.06, 34.06]], "largest_force_eV_per_A": 0.054}, "notes_on_the_results": {"warnings": ["Alone, the slab of CaIn₂P₂ has states deep in its gap, as a face that isn't fully reconstructed does. Its bare levels, the dipole and the work may therefore be far from a real surface's, and so may the line-up where the crystals hardly bond.", "In the slab of BaTiO₃, the elements' potentials have shifted from the bulk's by amounts that differ by 0.39 eV, and their mean places its edges.", "BaTiO₃'s bare levels, and so the dipole, are those of its partly filled plane, and may be far from a real surface's. So may the line-up, where the crystals hardly bond.", "In r²SCAN's narrower gaps the two crystals' bands overlap, so charge that passes between them may make the offsets too small."]}, "run_times": ["structure search with the learned potential PET-MAD and D3 (175 atoms): 528 s on 16 vCPUs (AMD EPYC).", "r²SCAN+rVV10 potentials and edges of a bulk crystal in our DFT code, 2 runs (5 to 10 atoms): 8 to 14 s each on 16 vCPUs (Intel Xeon).", "HSE06 band edges of a bulk crystal in our DFT code, 2 runs (5 to 10 atoms): 6 to 13 s each on 16 vCPUs (AMD EPYC, Intel Xeon).", "r²SCAN+rVV10 relaxation of a slab in our DFT code, 3 runs (70 to 175 atoms): 144 to 1,070 s each on 16 vCPUs (Intel Xeon).", "r²SCAN+rVV10 single point of a slab in our DFT code, 3 runs (70 to 175 atoms): 72 to 591 s each on 16 vCPUs (Intel Xeon)."]}